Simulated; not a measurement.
{"formula": "CaY2RhO6", "space_group": "P2_1/c", "property": "effective masses", "method": {"name": "r²SCAN without spin–orbit coupling or phonons, as the bare bands' conductivity masses, averaged over each edge's carriers at 300 K", "program": "The DFT code and BoltzTraP2 26.3.1", "known_error": "Our tests don't cover masses that fail their checks, or that are from a gap under 0.1 eV."}, "notes": ["Carrier masses, by BoltzTraP2 on the DFT code's bands in r²SCAN without spin–orbit coupling, whose gap is 0.08 eV. They are averaged over the carriers in all of a band edge's valleys at 300 K, with one relaxation time. Below, k is in the reciprocal axes of the conventional cell. The figures in these notes are only a guide, and aren't given as values.", "The remaining notes are on the crystal's structure and ground state.", "r²SCAN can choose the wrong magnetic order, or give one to a crystal that really has none."], "caution": "Some of these results are doubtful; see the notes after them.", "structure": {"cell": {"a": 5.428, "b": 5.831, "c": 9.625, "beta": 124.66}, "sites": [["Y", "4e", 0.2217, 0.0675, 0.7454], ["Ca", "2a", 0, 0, 0], ["Rh", "2d", 0.5, 0, 0.5], ["O", "4e", 0.1445, 0.1768, 0.4404], ["O", "4e", 0.243, 0.7086, 0.4158], ["O", "4e", 0.4122, 0.0709, 0.2719]], "relaxed_in": "r²SCAN", "starting_structure": "a guess, made by putting other elements into a known structure and scaling its cell"}, "values": {"electron_mass_mₑ": null, "hole_mass_mₑ": null}, "ground_state": {"method": "r²SCAN", "program": "dft", "energy_above_hull_meV_per_atom": 82, "magnetic_order": "ferromagnetic", "kind_of_order_is_decided_in_this_method": false}, "notes_on_the_results": {"notes": ["Electrons, whose edge lies at Γ: 4.19 mₑ at 6° from a, 8.13 along b and 16.6 at 6° from the normal to the ab plane, with a harmonic mean of 7.11. Their density-of-states mass, that of one band with both spins which would hold as many carriers as all their valleys do, is 4.24 mₑ. At the edge's own wavevector, the next band of its spin lies 0.12 eV higher. Among the states within 0.1 eV of the edge, that vertical distance falls to zero. The other spin's edge lies about 2.12 eV higher.", "Holes, whose edge lies at the zone-boundary point k = (0.5, 0, −1): 1.53 mₑ along b, 1.60 at 3° from c and 4.11 at 3° from the normal to the bc plane, with a harmonic mean of 1.97. Their density-of-states mass, that of one band with both spins which would hold as many carriers as all their valleys do, is 1.31 mₑ. At the edge's own wavevector, the next band of its spin lies 0.30 eV lower. Among the states within 0.1 eV of the edge, that vertical distance falls to about 0.16 eV. The other spin's edge lies about 0.22 eV lower.", "With a gap under 0.1 eV the masses are unsure, since a slight error in the levels could close it, or change a light mass greatly.", "The remaining notes are on the crystal's structure and ground state.", "The crystal's relaxation moved far from the starting structure.", "The magnetic order is undecided, since the lowest states are too close to rank with confidence.", "The gap depends on the order: in r²SCAN and on the same k-points, another state, with opposed spins and no net moment, has a gap of 0.28 eV.", "Without a U, the gap in r²SCAN of a compound with moments on an open d shell can be several times too narrow.", "The ground state leaves out spin–orbit coupling, which is strong on Rh, and can change or remove the moments, and with them the order and any gap."]}, "run_times": {"this_property": ["r²SCAN single point with band energies, 5 runs (20 atoms, 400 k-points, spin-polarised): from 61 s (bands at 67 k-points) to 1.7 min (bands at 291 k-points) on 16 vCPUs (AMD EPYC), summing to 6.2 min.", "BoltzTraP2, band interpolation and Boltzmann transport (20 atoms, 8 bands, 447 irreducible k-points): 8 s on 4 vCPUs (Intel Xeon).", "Together these used 1.7 vCPU-hours."]}}